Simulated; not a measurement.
{"series": "Reactions with HI in the gas: protolysis, by its H–I, at a precursor's N(CH3)2", "what_changes": "the precursor, which may be a fragment of one or the product of its earlier exchanges, and may never have been made", "about": "These values are gathered from the members' own records, and the series may have further members that aren't given here. A pair of members is compared in the methods that have both. The methods disagree on it if two put it in opposite orders, each by more than any stated margin, and it's otherwise too close to tell if one is within that margin. Signs are counted likewise. A percentage is null where the mean size is within the margin. Agreement between methods doesn't show that they're right.", "quantities": [{"quantity": "the reaction's enthalpy at 298 K, in kJ/mol", "methods_and_checks": ["Single points in def2-TZVPD in PySCF, on ωB97X-D3(BJ) structures (or in a few cases ωB97X-V's) that the learned potential OrbMol-v2 proposed, with harmonic thermal terms. Each is one reaction of free molecules in the gas, which was listed by rule, and the pair may react faster in another way. Against measurements on small molecules, ωB97M-V missed three of our five marks. Its reaction enthalpies are off by 7 kJ/mol on average (8%) in 27 cases with no transition metal, which passed, and by 20 (24%) in 14 with one, which missed. Its 16 rates of abstraction are off threefold on average, which passed. Its 12 other rates are off twentyfold, and their changes between like cases by 106%, which missed. The worst are its only two of transition metals: Ti(NMe2)4 with NH3 is ten million times too slow, for no known reason, and Fe(CO)4 with H2, which changes spin, 20,000 times too fast. Its 20 activation energies are off by 7 kJ/mol (42%), which missed. In that order CCSD(T), which lacks that Ti case, is off by 6%, 16%, elevenfold, eightfold and 21%. Four more cases have no calculated rate. Nearly all the rates are of silanes and germanes, and none is of Mo, W, Ru, Rh or Ir, nor of an exchange between centres, a silylation, an addition to an oxo or a transfer of O."], "members": [{"member": "Al(N(CH3)2)3 + HI → Al(N(CH3)2)2I + HN(CH3)2", "note": "Its own record has doubts.", "ωB97M-V": -67.1, "PW6B95-D3(BJ)": -70.7, "PBE0-D3(BJ)": -75.2, "r²SCAN-D4": -68.1}, {"member": "Hf(N(CH3)2)3Cp + HI → Hf(N(CH3)2)2CpI + HN(CH3)2 (Cp is cyclopentadienyl, C5H5)", "ωB97M-V": -107.7, "PW6B95-D3(BJ)": -114.4, "PBE0-D3(BJ)": -114.8, "r²SCAN-D4": -107.3}, {"member": "Hf(N(CH3)2)4 + HI → Hf(N(CH3)2)3I + HN(CH3)2", "ωB97M-V": -109.3, "PW6B95-D3(BJ)": -116.0, "PBE0-D3(BJ)": -114.9, "r²SCAN-D4": -111.8}, {"member": "Mo((CH3)3CN)2(N(CH3)2)2 + HI → Mo((CH3)3CN)2(N(CH3)2)I + HN(CH3)2", "ωB97M-V": -85.2, "PW6B95-D3(BJ)": -91.2, "PBE0-D3(BJ)": -90.4, "r²SCAN-D4": -84.6}, {"member": "Mo(N(CH3)2)4 + HI → Mo(N(CH3)2)3I + HN(CH3)2", "ωB97M-V": -70.7, "PW6B95-D3(BJ)": -78.1, "PBE0-D3(BJ)": -76.5, "r²SCAN-D4": -71.9}, {"member": "Nb((CH3)3CN)(N(CH3)2)3 + HI → Nb((CH3)3CN)(N(CH3)2)2I + HN(CH3)2", "ωB97M-V": -97.1, "PW6B95-D3(BJ)": -102.7, "PBE0-D3(BJ)": -104.9, "r²SCAN-D4": -99.5}, {"member": "Nb(N(CH3)2)5 + HI → Nb(N(CH3)2)4I + HN(CH3)2", "ωB97M-V": -100.1, "PW6B95-D3(BJ)": -103.3, "PBE0-D3(BJ)": -113.0, "r²SCAN-D4": -99.7}, {"member": "Sb(N(CH3)2)3 + HI → Sb(N(CH3)2)2I + HN(CH3)2", "ωB97M-V": -96.4, "PW6B95-D3(BJ)": -107.1, "PBE0-D3(BJ)": -107.2, "r²SCAN-D4": -103.0}, {"member": "Sc(N(CH3)2)3 + HI → Sc(N(CH3)2)2I + HN(CH3)2", "note": "Its own record has doubts.", "ωB97M-V": -122.0, "PW6B95-D3(BJ)": -125.0, "PBE0-D3(BJ)": -126.6, "r²SCAN-D4": -123.1}, {"member": "Si(CH3)3(N(CH3)2) + HI → SiI(CH3)3 + HN(CH3)2", "note": "Its own record has doubts.", "ωB97M-V": -37.4, "PW6B95-D3(BJ)": -43.5, "PBE0-D3(BJ)": -47.0, "r²SCAN-D4": -41.5}, {"member": "SiH(N(CH3)2)3 + HI → SiHI(N(CH3)2)2 + HN(CH3)2", "note": "Its own record has doubts.", "ωB97M-V": -20.0, "PW6B95-D3(BJ)": -28.3, "PBE0-D3(BJ)": -30.6, "r²SCAN-D4": -25.1}, {"member": "SiH3N(CH3)2 + HI → SiH3I + HN(CH3)2", "note": "Its own record has doubts.", "ωB97M-V": -25.9, "PW6B95-D3(BJ)": -30.9, "PBE0-D3(BJ)": -34.3, "r²SCAN-D4": -30.3}, {"member": "Sn(N(CH3)2)4 + HI → Sn(N(CH3)2)3I + HN(CH3)2", "note": "Its own record has doubts.", "ωB97M-V": -115.7, "PW6B95-D3(BJ)": -124.7, "PBE0-D3(BJ)": -126.9, "r²SCAN-D4": -124.2}, {"member": "Ta((CH3)3CN)(N(CH3)2)3 + HI → Ta((CH3)3CN)(N(CH3)2)2I + HN(CH3)2", "ωB97M-V": -85.7, "PW6B95-D3(BJ)": -91.4, "PBE0-D3(BJ)": -94.0, "r²SCAN-D4": -89.5}, {"member": "Ta(N(CH3)2)5 + HI → Ta(N(CH3)2)4I + HN(CH3)2", "ωB97M-V": -88.9, "PW6B95-D3(BJ)": -93.7, "PBE0-D3(BJ)": -103.3, "r²SCAN-D4": -91.2}, {"member": "Ti(N(CH3)2)2Cl2 + HI → Ti(N(CH3)2)Cl2I + HN(CH3)2", "note": "Its own record has doubts.", "ωB97M-V": -35.6, "PW6B95-D3(BJ)": -44.2, "PBE0-D3(BJ)": -43.6, "r²SCAN-D4": -40.7}, {"member": "Ti(N(CH3)2)3Cp + HI → Ti(N(CH3)2)2CpI + HN(CH3)2 (Cp is cyclopentadienyl, C5H5)", "note": "Its own record has doubts.", "ωB97M-V": -102.0, "PW6B95-D3(BJ)": -110.0, "PBE0-D3(BJ)": -109.1, "r²SCAN-D4": -99.9}, {"member": "Ti(N(CH3)2)4 + HI → Ti(N(CH3)2)3I + HN(CH3)2", "note": "Its own record has doubts.", "ωB97M-V": -101.8, "PW6B95-D3(BJ)": -110.0, "PBE0-D3(BJ)": -107.4, "r²SCAN-D4": -104.2}, {"member": "V(N(CH3)2)4 + HI → V(N(CH3)2)3I + HN(CH3)2", "note": "Its own record has doubts.", "ωB97M-V": -76.0, "PW6B95-D3(BJ)": -82.7, "PBE0-D3(BJ)": -82.6, "r²SCAN-D4": -78.1}, {"member": "W((CH3)3CN)2(N(CH3)2)2 + HI → W((CH3)3CN)2(N(CH3)2)I + HN(CH3)2", "ωB97M-V": -68.9, "PW6B95-D3(BJ)": -76.2, "PBE0-D3(BJ)": -76.3, "r²SCAN-D4": -71.7}, {"member": "Zr(N(CH3)2)4 + HI → Zr(N(CH3)2)3I + HN(CH3)2", "ωB97M-V": -115.6, "PW6B95-D3(BJ)": -122.5, "PBE0-D3(BJ)": -120.5, "r²SCAN-D4": -117.2}], "agreement": {"margin": 4.0, "all methods": {"on_each_member's_sign": {"agree": 21, "disagree": 0}, "on_each_pair's_order": {"agree": 183, "disagree": 1, "too_close_to_tell": 26}}, "PW6B95-D3(BJ) against ωB97M-V": {"on_each_member's_sign": {"agree": 21, "disagree": 0}, "on_each_pair's_order": {"agree": 190, "disagree": 0, "too_close_to_tell": 20}, "mean_difference": -6.55, "mean_absolute_difference_as_percent_of_the_mean_size": 8.0, "mean_absolute_difference_in_changes_between_members_as_percent_of_their_mean_size": 6.6}, "PBE0-D3(BJ) against ωB97M-V": {"on_each_member's_sign": {"agree": 21, "disagree": 0}, "on_each_pair's_order": {"agree": 186, "disagree": 0, "too_close_to_tell": 24}, "mean_difference": -8.1, "mean_absolute_difference_as_percent_of_the_mean_size": 9.8, "mean_absolute_difference_in_changes_between_members_as_percent_of_their_mean_size": 8.8}, "r²SCAN-D4 against ωB97M-V": {"on_each_member's_sign": {"agree": 21, "disagree": 0}, "on_each_pair's_order": {"agree": 190, "disagree": 0, "too_close_to_tell": 20}, "mean_difference": -2.55, "mean_absolute_difference_as_percent_of_the_mean_size": 3.5, "mean_absolute_difference_in_changes_between_members_as_percent_of_their_mean_size": 8.4}}}, {"quantity": "the enthalpy of the fastest path's highest saddle over the free reactants at 298 K, in kJ/mol", "methods_and_checks": ["Single points in def2-TZVPD in PySCF, on ωB97X-D3(BJ) structures (or in a few cases ωB97X-V's) that the learned potential OrbMol-v2 proposed, with harmonic thermal terms. Each is one reaction of free molecules in the gas, which was listed by rule, and the pair may react faster in another way. Against measurements on small molecules, ωB97M-V missed three of our five marks. Its reaction enthalpies are off by 7 kJ/mol on average (8%) in 27 cases with no transition metal, which passed, and by 20 (24%) in 14 with one, which missed. Its 16 rates of abstraction are off threefold on average, which passed. Its 12 other rates are off twentyfold, and their changes between like cases by 106%, which missed. The worst are its only two of transition metals: Ti(NMe2)4 with NH3 is ten million times too slow, for no known reason, and Fe(CO)4 with H2, which changes spin, 20,000 times too fast. Its 20 activation energies are off by 7 kJ/mol (42%), which missed. In that order CCSD(T), which lacks that Ti case, is off by 6%, 16%, elevenfold, eightfold and 21%. Four more cases have no calculated rate. Nearly all the rates are of silanes and germanes, and none is of Mo, W, Ru, Rh or Ir, nor of an exchange between centres, a silylation, an addition to an oxo or a transfer of O."], "members": [{"member": "Si(CH3)3(N(CH3)2) + HI → SiI(CH3)3 + HN(CH3)2", "note": "Its own record has doubts.", "ωB97M-V": 10.3, "PW6B95-D3(BJ)": 5.5, "PBE0-D3(BJ)": 0.0, "r²SCAN-D4": 6.8}, {"member": "SiH(N(CH3)2)3 + HI → SiHI(N(CH3)2)2 + HN(CH3)2", "note": "Its own record has doubts.", "ωB97M-V": -16.2, "PW6B95-D3(BJ)": -22.9, "PBE0-D3(BJ)": -25.8, "r²SCAN-D4": -19.5}, {"member": "SiH3N(CH3)2 + HI → SiH3I + HN(CH3)2", "note": "Its own record has doubts.", "ωB97M-V": -19.5, "PW6B95-D3(BJ)": -23.0, "PBE0-D3(BJ)": -32.5, "r²SCAN-D4": -26.2}, {"member": "Ti(N(CH3)2)2Cl2 + HI → Ti(N(CH3)2)Cl2I + HN(CH3)2", "note": "Its own record has doubts.", "ωB97M-V": -10.5, "PW6B95-D3(BJ)": -12.5, "PBE0-D3(BJ)": -26.4, "r²SCAN-D4": -28.1}, {"member": "Ti(N(CH3)2)3Cp + HI → Ti(N(CH3)2)2CpI + HN(CH3)2 (Cp is cyclopentadienyl, C5H5)", "note": "Its own record has doubts.", "ωB97M-V": -96.3, "PW6B95-D3(BJ)": -106.2, "PBE0-D3(BJ)": -99.5, "r²SCAN-D4": -89.7}], "agreement": {"margin": 4.0, "all methods": {"on_each_member's_sign": {"agree": 4, "disagree": 0, "too_close_to_tell": 1}, "on_each_pair's_order": {"agree": 7, "disagree": 1, "too_close_to_tell": 2}}, "PW6B95-D3(BJ) against ωB97M-V": {"on_each_member's_sign": {"agree": 5, "disagree": 0}, "on_each_pair's_order": {"agree": 9, "disagree": 0, "too_close_to_tell": 1}, "mean_difference": -5.38, "mean_absolute_difference_as_percent_of_the_mean_size": 17.6, "mean_absolute_difference_in_changes_between_members_as_percent_of_their_mean_size": 8.6}, "PBE0-D3(BJ) against ωB97M-V": {"on_each_member's_sign": {"agree": 4, "disagree": 0, "too_close_to_tell": 1}, "on_each_pair's_order": {"agree": 8, "disagree": 0, "too_close_to_tell": 2}, "mean_difference": -10.4, "mean_absolute_difference_as_percent_of_the_mean_size": 34.0, "mean_absolute_difference_in_changes_between_members_as_percent_of_their_mean_size": 13.0}, "r²SCAN-D4 against ωB97M-V": {"on_each_member's_sign": {"agree": 5, "disagree": 0}, "on_each_pair's_order": {"agree": 7, "disagree": 1, "too_close_to_tell": 2}, "mean_difference": -4.9, "mean_absolute_difference_as_percent_of_the_mean_size": 24.7, "mean_absolute_difference_in_changes_between_members_as_percent_of_their_mean_size": 23.3}}}]}